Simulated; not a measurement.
{"series": "Pairs of Al on a site of Y with a defect on a site of O in bixbyite Y2O3, at the charge -1", "what_changes": "the partner", "about": "These values are gathered from the members' own records, and the series may have further members that aren't given here. A pair of members is compared in the methods that have both. The methods disagree on it if two put it in opposite orders, each by more than any stated margin, and it's otherwise too close to tell if one is within that margin. Signs are counted likewise. A percentage is null where the mean size is within the margin. Agreement between methods doesn't show that they're right.", "quantities": [{"quantity": "the relaxation volume with the Fermi level tied to the valence band's edge, in Å³", "methods_and_checks": ["Plane-wave PAW DFT, from supercells' stresses, with each method on its own lattice. Against measurements, and as a share of their mean size, HSE06 missed the volumes of 12 dopants in Si, Ge, GaAs and diamond by 20% on average, the pressure shifts of 16 levels in Si, Ge, GaAs and InP by 19%, and the traceless dipoles of 6 defects in Si and diamond by 26%, with every clear sign right. Most of those levels' shifts are largely the band's own. No other host was checked, and so no oxide or nitride."], "members": [{"member": "F on a site of O", "HSE06": 2.2, "DD-r²SCAN": 1.5, "r²SCAN": 1.7}, {"member": "N on a site of O", "HSE06": -9.6, "DD-r²SCAN": -9.9, "r²SCAN": -9.9}], "agreement": {"margin": 0.7, "all methods": {"on_each_member's_sign": {"agree": 2, "disagree": 0}, "on_each_pair's_order": {"agree": 1, "disagree": 0}}, "DD-r²SCAN against HSE06": {"on_each_member's_sign": {"agree": 2, "disagree": 0}, "on_each_pair's_order": {"agree": 1, "disagree": 0}, "mean_difference": -0.5, "mean_absolute_difference_as_percent_of_the_mean_size": 8.5, "mean_absolute_difference_in_changes_between_members_as_percent_of_their_mean_size": 3.4}, "r²SCAN against HSE06": {"on_each_member's_sign": {"agree": 2, "disagree": 0}, "on_each_pair's_order": {"agree": 1, "disagree": 0}, "mean_difference": -0.4, "mean_absolute_difference_as_percent_of_the_mean_size": 6.8, "mean_absolute_difference_in_changes_between_members_as_percent_of_their_mean_size": 1.7}}}]}